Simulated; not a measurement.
{"property": "how strain changes a point defect's energies", "host": "α-quartz", "formula": "SiO2", "defect": "Mg on a site of Si paired with an interstitial Na", "symbol": "Mg_Si–Na_i", "method": "Plane-wave PAW DFT, in a supercell of 144 sites with one k-point away from Γ, Gaussian smearing of 0.01 eV and no symmetry, at 0 K and without vibrations, dispersion or spin–orbit coupling. Each charge starts from its own lowest site, structure and spin, which a search of many sites, rebonded shapes and random moves had found in r²SCAN and HSE06, without strain and with an older build. HSE06 relaxed the atoms to 0.005 eV/Å without strain, and to 0.01 at each strain of the series. DD-r²SCAN, r²SCAN and HSEsol each moved the atoms again, without strain. Each method has its own lattice and elastic constants, and its cutoff's middle is 510 eV in HSE06, 570 eV in DD-r²SCAN, 570 eV in r²SCAN and 570 eV in HSEsol. DD-r²SCAN is a dielectric-dependent global hybrid on r²SCAN, whose 41.7% of exact exchange is the inverse of r²SCAN's optical permittivity. G₀W₀ gives only the slope of the host's gap, on r²SCAN's orbitals and lattice and among 4×4×2 k-points, and warned that its gap or screening isn't converged. Each relaxed cell was searched for lower electronic states, with an open shell's net spin held. A strained one starts from the unstrained structure and magnetic order, so another form may come lower under strain. Dipoles come from the stress less the perfect supercell's, averaged over the defect's own symmetry. Charged formation energies have Kumagai and Oba's correction, with r²SCAN's static permittivity and its slope in the strain. Their dipoles take the band edge's own slope, in place of the program's estimated offset.", "known_error": "Against measurements, and as a share of their mean size, HSE06 missed the volumes of 12 dopants in Si, Ge, GaAs and diamond by 20% on average, the pressure shifts of 16 levels in Si, Ge, GaAs and InP by 19%, and the traceless dipoles of 6 defects in Si and diamond by 26%, with every clear sign right. Most of those levels' shifts are largely the band's own. No other host was checked, and so no oxide or nitride.", "definitions": "Strain and stress are positive in tension. The conventional cell's a lies along x and its b in the plane of x and y, and tensors are listed as xx, yy, zz, yz, xz and xy. The elastic dipole is minus the formation energy's slope in the strain, with the atoms' chemical potentials fixed. The relaxation volume is that energy's slope in the pressure, where 1 Å³ is 6.24 meV/GPa. It's the crystal's change of volume at a fixed number of sites. An atom's listed neighbours are only its nearest, and may leave out bonds that are over about a tenth longer. A charged defect's values depend on where its electrons go, and have the Fermi level tied to the valence band's top unless they name the conduction band. Where a strain splits either edge, dipoles and slopes take its mean, while the series takes the highest valence state and the lowest conduction one. Under biaxial strain the crystal is a film on the named plane with a free face, and under uniaxial stress a bar along the named direction with free sides, both by linear elasticity. Slopes are for the printed orientation under each equivalent plane or direction. The series takes at each sign the one that lowers the energy most, as if the defect could turn. Each charge is oriented and turned by itself, so the difference of two charges' printed slopes needn't be a level's. The values hold only for the printed form and its copies under the host's symmetry. Any form on an unlike site or along an unlike bond wasn't strained, though it can lie close in energy and have slopes of the other sign.", "notes": ["In this host relaxation volumes, and the slopes that follow from them, can depend on the supercell's size. In r²SCAN a larger supercell changed 5 of 14 tested states' relaxation volumes in this host by 12 to 26%.", "A charged state's volume from the pressure series' energies is rough in this host. A level that involves a strongly relaxed state can depend on the cell. ", "By the search it can also take the charge +1 and +2, at which it wasn't strained.", "All the methods share a supercell and k-point that needn't have the host's symmetry. Where an unpaired electron has nearly equal orbitals to choose from, that can pick one or turn the dipole.", "DD-r²SCAN has no value for the charge 0, since an atom moved 0.67 Å from HSE06's structure.", "In HSE06 even the far atoms around the charge 0 moved by a mean 0.12 Å, so its dipole probably depends on the supercell.", "In HSE06 a first series tipped the charge -1 into a form that is 0.01 eV lower even without strain, and all its values are for that form.", "At a biaxial strain of -2% in HSE06, the charge -1 may have changed its form, as an atom moved 1.06 Å and its energy is 54 meV lower than the stresses account for."], "host_crystal": {"space_group": "P3_221", "a_b_c_Å": {"HSE06": [4.982, 4.982, 5.467], "DD-r²SCAN": [4.904, 4.904, 5.392], "r²SCAN": [4.919, 4.919, 5.416], "HSEsol": [4.932, 4.932, 5.418]}, "volume_per_atom_Å3": {"HSE06": 13.06, "DD-r²SCAN": 12.48, "r²SCAN": 12.61, "HSEsol": 12.68}, "bulk_modulus_GPa": {"HSE06": 32, "DD-r²SCAN": 36, "r²SCAN": 38, "HSEsol": 31}, "elastic_constants_in_HSE06_GPa": {"C11": 87, "C12": -3, "C13": 7, "C14": 20, "C24": -20, "C33": 94, "C44": 55, "C56": 20, "C66": 45}, "band_gap_eV": {"HSE06": 7.7, "DD-r²SCAN": 10.63, "r²SCAN": 6.61, "HSEsol": 7.73}, "gap_under_pressure_meV_per_GPa": {"HSE06": 105.0, "DD-r²SCAN": 129.0, "r²SCAN": 93.1, "HSEsol": 104.0, "G₀W₀": 77.2}, "dipole_to_add_per_unit_charge_for_the_conduction_band_in_HSE06_eV": [3.5, 3.5, 3.0, 0.0, 0.0, 0.0]}, "states": [{"charge": 0, "net_spin_μB": 1, "structure_in_HSE06": {"point_group_within_0.04_Å": "1", "in_words": "One Na lies between the sites, with 6 O at 2.20 to 2.47 Å, 1 Mg at 2.75 Å and 2 Si at 2.86 to 2.87 Å. One Mg has 4 O at 1.82 to 1.99 Å, and lies 0.44 Å from a site of Si, which in the perfect crystal has 4 neighbours at a mean 1.61 Å. One O has 1 Si at 1.56 Å, 1 Mg at 1.87 Å and 1 Na at 2.20 Å, and lies 0.52 Å from a site of O, which in the perfect crystal has 2 neighbours at a mean 1.61 Å. The host's other largest moves are O by 0.63 Å, O by 0.57 Å, O by 0.55 Å and O by 0.53 Å. The largest moments, in μB, are 0.51 on O and 0.38 on O.", "nearest_atoms_Å": ["O -0.90 -0.50 0.00", "Na 1.12 -0.54 0.88", "Mg -0.27 1.00 -0.94", "Si -1.65 -1.19 1.19", "O -1.15 1.78 -2.34", "O 0.69 1.86 0.47", "O 1.65 0.57 -1.24", "O 3.00 0.10 1.93", "O 2.86 -2.05 0.53", "O -0.46 -1.79 2.18", "Si 3.93 -1.02 1.20", "O -3.41 2.47 -3.42", "O -5.05 2.41 -5.41"]}, "Bader_charges_and_volumes_in_HSE06": "Na +0.89 e and 8.1 Å³; Mg +1.75 e and 5.2 Å³; O -1.66 e and 18.6 Å³; the perfect host's O -1.68 e and 18.2 Å³; the perfect host's Si +3.35 e and 2.7 Å³", "elastic_dipole_eV": {"HSE06": [12.9, 4.3, 4.6, -2.8, 6.2, 3.9], "r²SCAN": [13.0, 5.3, 5.3, -3.0, 6.2, 3.2], "HSEsol": [11.9, 4.7, 4.1, -3.3, 6.4, 3.8]}, "relaxation_volume_Å3": {"HSE06": 37.3, "r²SCAN": 34.0, "HSEsol": 36.9}, "slopes_of_the_formation_energy": {"meV_per_%_of_biaxial_strain": {"(0 0 1)": {"HSE06": -165, "r²SCAN": -170, "HSEsol": -161}}, "meV_per_%_of_strain_under_uniaxial_stress": {"[1 0 0]": {"HSE06": -134, "r²SCAN": -126, "HSEsol": -125}, "[1 1 0]": {"HSE06": -66, "r²SCAN": -57, "HSEsol": -58}, "[0 1 0]": {"HSE06": -37, "r²SCAN": -30, "HSEsol": -31}}}}, {"charge": -1, "net_spin_μB": 0, "structure_in_HSE06": {"point_group_within_0.1_Å": "1", "in_words": "One Mg has 4 O at 1.85 to 1.95 Å, and lies 0.41 Å from a site of Si, which in the perfect crystal has 4 neighbours at a mean 1.61 Å. One O has 1 Si at 1.56 Å, 1 Mg at 1.93 Å and 1 Na at 2.12 Å, and lies 0.45 Å from a site of O, which in the perfect crystal has 2 neighbours at a mean 1.61 Å. The host's other largest moves are O by 0.60 Å, O by 0.53 Å, O by 0.44 Å and O by 0.42 Å.", "nearest_atoms_Å": ["Mg 0.75 -1.00 0.78", "O -0.51 -0.56 -0.63", "Na -0.35 1.47 -0.03", "Si -1.93 -0.65 -1.26", "O 0.16 -2.58 1.53", "O 2.50 -0.87 0.17", "O 0.57 0.64 1.82", "O -0.42 3.69 0.02", "O -2.24 2.35 1.28", "Si -1.88 3.83 0.72", "Si 0.70 4.03 -1.12", "O -0.18 -3.48 3.96", "O 4.83 -0.15 -0.68"]}, "Bader_charges_and_volumes_in_HSE06": "Na +0.88 e and 8.2 Å³; Mg +1.75 e and 5.0 Å³; O -1.66 e and 18.9 Å³", "elastic_dipole_eV": {"HSE06": [7.6, 9.8, 2.6, -0.4, 0.4, 4.9], "DD-r²SCAN": [7.9, 10.8, 3.1, 0.0, 0.9, 4.6], "r²SCAN": [7.9, 11.1, 3.6, 0.1, 0.8, 4.2], "HSEsol": [7.2, 9.8, 2.5, -0.1, 0.8, 4.4]}, "relaxation_volume_Å3": {"HSE06": 34.8, "DD-r²SCAN": 33.7, "r²SCAN": 33.0, "HSEsol": 35.3}, "relaxation_volume_with_the_Fermi_level_at_the_conduction_band_Å3": {"HSE06": 18.0, "DD-r²SCAN": 13.1, "r²SCAN": 18.1, "HSEsol": 18.6}, "slopes_of_the_formation_energy": {"meV_per_%_of_biaxial_strain": {"(0 0 1)": {"HSE06": -170, "DD-r²SCAN": -182, "r²SCAN": -181, "HSEsol": -168}}, "meV_per_%_of_strain_under_uniaxial_stress": {"[1 0 0]": {"HSE06": -72, "DD-r²SCAN": -61, "r²SCAN": -57, "HSEsol": -60}, "[1 1 0]": {"HSE06": -129, "DD-r²SCAN": -129, "r²SCAN": -126, "HSEsol": -121}, "[0 1 0]": {"HSE06": -43, "DD-r²SCAN": -44, "r²SCAN": -45, "HSEsol": -42}}}}], "levels": [{"transition": "(0/-1)", "above_the_valence_band_eV": {"r²SCAN": 1.51, "HSEsol": 2.21}, "growth_of_its_distance_from_the_valence_band_meV_per_GPa": {"HSE06": -16, "r²SCAN": -6, "HSEsol": -10}, "growth_of_its_distance_from_the_conduction_band_meV_per_GPa": {"HSE06": 121, "r²SCAN": 99, "HSEsol": 114}}], "agreement_of_the_methods": "Each of the defect's volumes and slopes has 3 to 4 methods. Of the 13 that aren't close to zero, they agree on every sign, and their range is a median 9% of the largest size. They agree on the order of the charges' volumes.", "series_in_HSE06": {"hydrostatic_pressure": {"volume_change_%": [-1.5, 0.0, 1.5], "pressure_GPa": [0.52, 0.0, -0.45], "band_gap_eV": [7.754, 7.702, 7.649], "charge_0": {"change_in_formation_energy_meV": [113, 0, -109], "mean_distance_from_Na_to_its_5_nearest_O_Å": [2.32, 2.326, 2.333], "mean_distance_from_Mg_to_its_4_nearest_O_Å": [1.898, 1.9, 1.903]}, "charge_-1": {"change_in_formation_energy_meV": [107, 0, -104], "mean_distance_from_Na_to_its_3_nearest_O_Å": [2.182, 2.188, 2.195], "mean_distance_from_Mg_to_its_4_nearest_O_Å": [1.898, 1.899, 1.901]}, "(0/-1)_above_the_valence_band_eV": [2.214, 2.225]}, "biaxial_strain_on_(0 0 1)": {"strain_%": [-2.0, -1.0, 0.0, 1.0, 2.0], "stress_GPa": [-1.82, -0.88, 0.0, 0.78, 1.53], "volume_change_per_unit_strain": 1.85, "band_gap_eV": [7.834, 7.768, 7.702, 7.633, 7.55], "rise_of_the_valence_top_beyond_its_mean_slope_meV": [-1, -1, 0, 4, 21], "charge_0": {"change_in_formation_energy_meV": [335, 166, 0, -163, -323], "mean_distance_from_Na_to_its_5_nearest_O_Å": [2.309, 2.318, 2.326, 2.334, 2.337], "mean_distance_from_Mg_to_its_4_nearest_O_Å": [1.895, 1.897, 1.9, 1.903, 1.904]}, "charge_-1": {"change_in_formation_energy_meV": [287, 172, 0, -170, -347], "mean_distance_from_Na_to_its_3_nearest_O_Å": [2.264, 2.178, 2.188, 2.198, 2.209], "mean_distance_from_Mg_to_its_4_nearest_O_Å": [1.892, 1.897, 1.899, 1.902, 1.906]}}, "uniaxial_stress_along_[1 0 0]_unless_another_is_named": {"strain_%": [-1.0, 0.0, 1.0], "stress_GPa": [-0.8, 0.0, 0.8], "volume_change_per_unit_strain": 0.89, "band_gap_eV": [7.733, 7.702, 7.657], "rise_of_the_valence_top_beyond_its_mean_slope_meV": [0, 0, 13], "charge_0": {"direction": ["[0 1 0]", null, "[1 0 0]"], "change_in_formation_energy_meV": [40, 0, -137], "mean_distance_from_Na_to_its_5_nearest_O_Å": [2.331, 2.326, 2.333], "mean_distance_from_Mg_to_its_4_nearest_O_Å": [1.899, 1.9, 1.902]}, "charge_-1": {"direction": ["[0 1 0]", null, "[1 1 0]"], "change_in_formation_energy_meV": [45, 0, -145], "mean_distance_from_Na_to_its_3_nearest_O_Å": [2.184, 2.188], "mean_distance_from_Mg_to_its_4_nearest_O_Å": [1.899, 1.899, 1.903]}}}, "run_times": ["HSE06 relaxation and search for lower states of the perfect supercell, in the DFT code (144 atoms): 24 s on one H200.", "HSE06 relaxation and search for lower states, in the DFT code, 4 runs (145 atoms): 26 to 35 s each on one H100.", "HSE06 relaxations and searches for lower states under strain of the perfect supercell, in the DFT code, 2 runs (144 atoms): 36 to 37 s each on one H100.", "HSE06 relaxations and searches for lower states under strain of the perfect supercell, in the DFT code, 3 runs (144 atoms): 38 to 68 s each on one H200.", "HSE06 relaxations and searches for lower states under strain, in the DFT code, 3 runs (145 atoms): 158 to 176 s each on one H100.", "DD-r²SCAN relaxation and search for lower states of the perfect supercell, in the DFT code (144 atoms): 47 s on one H200.", "DD-r²SCAN relaxation and search for lower states, in the DFT code, 2 runs (145 atoms): 44 to 80 s each on one H100.", "r²SCAN relaxation and search for lower states of the perfect supercell, in the DFT code (144 atoms): 97 s on 8 vCPUs (AMD EPYC).", "r²SCAN relaxation and search for lower states, in the DFT code, 2 runs (145 atoms): 153 to 259 s each on 8 vCPUs (AMD EPYC 9755).", "HSEsol relaxation and search for lower states of the perfect supercell, in the DFT code (144 atoms): 46 s on one H200.", "HSEsol relaxation and search for lower states, in the DFT code, 2 runs (145 atoms): 37 to 75 s each on one H100."]}